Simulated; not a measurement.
{"formula": "SrFeN2", "space_group": "P2_1/c", "property": "orbital make-up of the electronic states", "method": {"name": "r²SCAN, with Löwdin's projections of the states", "program": "our DFT code", "known_error": "In our tests on 61 crystals, our DFT code and VASP agreed within 0.05 eV on a centre and 1 point on a share nine times in ten, but another choice of orbitals often changes a share by 10 to 60% of itself, and typically moves a centre by 0.1 eV, or by 0.3 for an early metal's d and 0.7 for a metal's p."}, "notes": ["Our DFT code projects the states on free atoms' orbitals, made orthogonal by Löwdin's method, and our own script averages over energy, so counts and shares are approximate.", "A shell's centre is the mean energy of the middle 80% of its filled states, over all its element's atoms, and its marks are the means around their 10% and 90% points. Its count includes its share of the bonds, so a formally empty shell has one too.", "What a shell has below the lowest energy that is counted, as in the 2s bands of N, O and F, is left out, so its count can be short.", "Energies are from the Fermi level, and states are counted down to −12 eV. A shell may have gaps between its marks, so its centre is a mean and needn't be a level. Weight in a distant band can pull a mark far out, and the centre too.", "Densities of states are of both spins, and are converged to about 5%, except beside narrow peaks and in dips. Those at the Fermi level are averaged over about 0.1 eV, so beside a steep edge they take in its tail.", "The rest of the states lies in shells that aren't named, such as most elements' outer s, or in no orbital, as between the atoms. Most metals' empty p shells aren't projected on, so their neighbours' counts and shares take in part of that weight.", "The empty d shell of Sr is projected on for the shares, and not for the counts.", "The d shell of Sr is wide enough to take in part of the neighbours' states, so its weight at the Fermi level can be too high.", "The remaining notes are on the crystal's structure and ground state.", "r²SCAN can give a metal moments that are too large, or that the real one lacks, and can choose the wrong order."], "caution": "The crystal's structure or ground state is in some doubt; see the notes after the results.", "structure": {"cell": {"a": 5.918, "b": 7.936, "c": 5.48, "beta": 114.99}, "sites": [["Sr", "4e", 0.1743, 0.093, 0.3382], ["Fe", "4e", 0.4075, 0.6346, 0.4064], ["N", "4e", 0.2598, 0.0729, 0.9049], ["N", "4e", 0.3343, 0.6907, 0.0651]], "relaxed_in": "r²SCAN", "starting_structure": "a guess, made by putting other elements into another crystal's structure, and relaxing or resizing it with learned potentials"}, "values": {"filled_shells": {"Fe 3d": {"electrons_per_atom": 6.2, "centre_eV": -3.81, "lower_mark_eV": -5.8, "upper_mark_eV": -0.8}, "N 2p": {"electrons_per_atom": 4.3, "centre_eV": -3.74, "lower_mark_eV": -5.7, "upper_mark_eV": -1.1}}, "states_at_the_fermi_level_per_eV_per_atom": 0.22, "mean_states_per_eV_per_atom_in_ranges_from_the_fermi_level": {"−1.5 to 0 eV": 0.41, "−0.3 to 0 eV": 0.3, "0 to 0.3 eV": 0.2, "0 to 1.5 eV": 0.34}, "shares_at_the_fermi_level_percent": {"N 2p": 47, "Fe 3d": 42, "Sr 4d": 6, "the rest": 5}, "states_at_the_fermi_level_per_eV_per_atom_of_its_element": {"Sr 4d": 0.055, "Fe 3d": 0.36, "N 2p": 0.2}}, "ground_state": {"method": "r²SCAN", "program": "our DFT code", "energy_above_hull_meV_per_atom": 40, "magnetic_order": "ferrimagnetic"}, "notes_on_the_results": {"notes": ["Within 1.5 eV of the Fermi level the density of states, per eV and atom and averaged over about 0.1 eV, is highest (0.67) at −0.55 eV. It stays above half of that from −0.88 to −0.23 eV. Within 1.5 eV of the Fermi level it is lowest (0.16) at +0.10 eV.", "The remaining notes are on the crystal's structure and ground state.", "In its magnetic order, a distortion shifts atoms by up to 0.10 Å, which is averaged out in the structure that is given.", "Without a U, r²SCAN may turn an insulating nitride with moments into a metal: in our tests HSE06 opened a gap of over 0.3 eV in 12 of 40 such metals."]}, "run_times": {"this_property": ["Our DFT code, r²SCAN single point with density of states, 2 runs (16 atoms, 245 k-points, 1,404-point k-mesh for the density of states, spin-polarised): 8.3 to 10 min each on 16 vCPUs (Intel Xeon).", "Of these, the runs added for the analysis of the shells (methods run: r²SCAN) used 2.2 vCPU-hours.", "Of these, the runs added for the analysis of the Fermi level (methods run: r²SCAN) used 2.8 vCPU-hours.", "A calculation may also rest on runs that weren't added for it."]}}